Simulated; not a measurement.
{"formula": "Ga2AlSb3", "space_group": "I-4m2", "property": "effective masses", "method": {"name": "r²SCAN+rVV10 without spin–orbit coupling or phonons, as the bare bands' conductivity masses, averaged over each edge's carriers at 300 K", "program": "The DFT code and BoltzTraP2 26.3.1", "known_error": "In our tests against HSE06 with spin–orbit coupling, r²SCAN's mean masses were 8% off for the electrons of 12 semiconductors and 13% off for the holes of nine, which were mostly too light."}, "notes": ["A carrier's mass is the harmonic mean over directions.", "The distance to the next band is the least at one k-point, among the states within 0.1 eV of the edge.", "Spin–orbit coupling on its heavy atoms can change the masses markedly.", "Spin–orbit coupling splits a degenerate valence top, and can make the holes' density-of-states mass lighter.", "The remaining notes are on the crystal's structure and ground state.", "Without spin–orbit coupling, a narrow gap in r²SCAN+rVV10 of a compound of Sb, Te, Hg or Tl can be too wide as well as too narrow.", "With spin–orbit coupling a gap in r²SCAN+rVV10 is usually too narrow, so it needn't be nearer the real one than the gap without."], "values": {"electron_mass_mₑ": 0.11, "electron_masses_by_direction_mₑ": {"in the ab plane": 0.1, "along c": 0.12}, "electron_density_of_states_mass_mₑ": 0.11, "effective_density_of_conduction_states_at_300_K_per_cm3": 9.7e+17, "conduction_bottom_at": "Γ", "distance_to_the_next_conduction_band_eV": 0.23, "hole_mass_mₑ": 0.31, "hole_masses_by_direction_mₑ": {"in the ab plane": 0.31, "along c": 0.32}, "hole_density_of_states_mass_mₑ": 0.98, "effective_density_of_valence_states_at_300_K_per_cm3": 2.4e+19, "valence_top_at": "Γ", "distance_to_the_next_valence_band_eV": 0.0}, "structure": {"cell": {"a": 4.33, "c": 18.365}, "sites": [["Ga", "4e", 0, 0, 0.3328], ["Al", "2a", 0, 0, 0], ["Sb", "2c", 0, 0.5, 0.25], ["Sb", "4f", 0, 0.5, 0.5841]], "relaxed_in": "r²SCAN+rVV10", "starting_structure": "a guess, made by putting other elements into another crystal's structure, and relaxing or resizing it with learned potentials"}, "ground_state": {"method": "r²SCAN+rVV10", "program": "dft", "energy_above_hull_meV_per_atom": 3, "magnetic_order": "none"}, "notes_on_the_results": {"notes": ["Two bands meet at the valence top."]}, "run_times": {"this_property": ["r²SCAN+rVV10 single point with band energies (6 atoms, 147 k-points, bands at 48 k-points): 17 s on 4 vCPUs (Intel Xeon).", "r²SCAN+rVV10 single point with band energies, 5 runs (6 atoms, 147 k-points): from 6 s (bands at 178 k-points) to 12 s (bands at 320 k-points) on 16 vCPUs (AMD EPYC), summing to 46 s.", "BoltzTraP2, band interpolation and Boltzmann transport (6 atoms, 5 bands, 707 irreducible k-points): 20 s on 4 vCPUs (Intel Xeon).", "Together these used 15 vCPU-minutes."]}}